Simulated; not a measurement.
{"formula": "BaGa2Si2", "space_group": "Pnma", "property": "plasma frequency and Fermi velocity", "method": {"name": "r²SCAN", "program": "The DFT code and BoltzTraP2 26.3.1", "known_error": "In our tests on 28 metals, its plasma frequencies missed the measured ones by 13% in the median and were mostly too high, most of all in the magnets Fe and FeSn, at 1.7 and 2.6 times the measured."}, "notes": ["BoltzTraP2 interpolated the bands from 1414 irreducible k-points. The sums over the Fermi surface are at 300 K, without spin–orbit coupling. The plasma frequency is Drude's, unscreened. All electrons are taken to have one mean free path λ, which isn't calculated. Correlations that make electrons heavier are left out."], "structure": {"cell": {"a": 9.992, "b": 4.26, "c": 10.722}, "sites": [["Ba", "4c", 0.2485, 0.25, 0.1676], ["Ga", "4c", 0.0379, 0.25, 0.8679], ["Ga", "4c", 0.1157, 0.25, 0.4493], ["Si", "4c", 0.3696, 0.25, 0.4535], ["Si", "4c", 0.4722, 0.25, 0.8551]], "relaxed_in": "r²SCAN", "starting_structure": "a guess, made by putting other elements into another crystal's structure, and relaxing or resizing it with learned potentials"}, "values": {"plasma_frequency_eV": 1.64, "rms_fermi_velocity_1e5_m_per_s": 4.45, "resistivity_times_mean_free_path_1e-16_ohm_m2": 87.8, "lowest_plasma_frequency_eV": 1.03, "highest_plasma_frequency_eV": 2.25, "resistivity_times_mean_free_path_along_best_axis_1e-16_ohm_m2": 50.2, "resistivity_times_mean_free_path_along_worst_axis_1e-16_ohm_m2": 171}, "ground_state": {"method": "r²SCAN", "program": "dft", "energy_above_hull_meV_per_atom": 7, "magnetic_order": "none"}, "notes_on_the_results": {"notes": ["The plasma frequency is 2.25 eV along b, 1.37 along a and 1.03 along c, with a root mean square of 1.64. On their own k-mesh, these sums have 0.12 states per eV and atom at the Fermi level.", "The resistivity times λ is 50.2 × 10⁻¹⁶ Ω m² along b, 119 along a and 171 along c, with a harmonic mean of 87.8."]}, "run_times": {"this_property": ["r²SCAN single point with band energies, 9 runs (20 atoms, 108 k-points): from 13 s (bands at 46 k-points) to 2.9 min (bands at 1,414 k-points) on 16 vCPUs, summing to 8.2 min.", "BoltzTraP2, band interpolation and Boltzmann transport, 5 runs (20 atoms, 8 bands): from 3 s (98 irreducible k-points) to 10 s (1,414 irreducible k-points) on 4 vCPUs (Intel Xeon), summing to 27 s.", "Together these used 2.2 vCPU-hours."]}}